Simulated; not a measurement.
{"material": "P2/c ScNbO₄(010) on Pna2₁ BeSiN₂(010)", "family": "junctions of semiconductors and insulators", "design": {"substrate": "BeSiN2", "film": "ScNbO4", "fit": 1}, "method": "One abrupt interface between two stoichiometric slabs in vacuum, at 0 K, with the film strained to the substrate. Indices are on the axes of each space group's standard setting. Each crystal was relaxed beforehand in r²SCAN+rVV10 in VASP. The learned potential PET-MAD ranked its faces and endings, and with D3 chose the arrangement, and but for magnetic metals and some other magnets set the film's thinning and inner displacements and each slab's far face, which DFT holds as they are. r²SCAN+rVV10 in our DFT code (PAW, 480 eV, dipole correction) relaxed up to 6 Å on each side of the interface, and the same atoms of each slab alone, for up to three pairs of endings. The values are those of the pair with the highest work of separation less the cost of its two cuts, which is the potential's less what the bare slabs gain in DFT. Band edges are those of the unstrained bulk crystals in HSE06, plus any spin–orbit shift from r²SCAN in VASP, lined up by the atoms' potentials in each slab's middle, and followed to the interface along any field there.", "check_against_measurements": {"summary": "The valence offsets were compared with published measurements on 103 pairs, whatever face was measured, and the conduction offsets on 40, many of them derived from measured gaps. They were 0.91 and 0.93 eV off (root mean square). Half of the valence offsets were within 0.38 eV, but 19 missed by over 1 eV, and the worst by 3.9 eV. Sorted afterwards, those with a face that is said to be made neutral by a partly filled plane, or with a warning of a field, did no better than predicting no change, and those with a gap of over 6 eV were about 1.2 eV off. The work and the dipole are unchecked. About a fifth of the library was added after this comparison: most of its magnets, ordered alloys and semimetals, every crystal of over 24 atoms, and those with Pr, Nd or a noble gas.", "properties": {"valence offset": {"bar": "missed, with a mean error in a change of 0.92 eV, against a bar of 0.35 and 1.76 for predicting no change", "least_change_taken_as_resolved": "0.95 eV"}, "conduction offset": {"bar": "missed, with a mean error in a change of 0.70 eV, against a bar of 0.35 and 1.42 for predicting no change", "least_change_taken_as_resolved": "0.95 eV"}}}, "warnings": ["Nothing tests how far the two crystals would react in time, or whether this interface could be grown. Other faces, endings or oxygen contents can give very different values."], "substrate": {"formula": "BeSiN2", "space_group": "Pna2_1", "lattice_lengths_A": [4.969, 5.739, 4.672], "face": "(010)", "cells_in_the_ending": 1, "outer_planes_before_relaxing": "BeSiN₂, BeSiN₂ at 1.5 Å, BeSiN₂ at 2.9 Å", "on_the_relaxed_bare_face": "each element's outermost atom lies at a depth of 0.0 Å for N, 0.2 Å for Be and 0.2 Å for Si", "hse06_gap_eV": 6.5, "r2scan_rvv10_gap_without_spin_orbit_coupling_eV": 5.76, "spin_orbit_coupling_included": false, "bare_ionisation_energy_eV": 7.73, "bare_electron_affinity_eV": 1.23}, "film": {"formula": "ScNbO4", "space_group": "P2/c", "lattice_lengths_A": [4.818, 5.673, 5.089], "face": "(010)", "cells_in_the_ending": 1, "outer_planes_before_relaxing": "O₂, Sc at 0.4 Å, Nb at 1.2 Å, O₂ at 1.6 Å", "on_the_relaxed_bare_face": "each element's outermost atom lies at a depth of 0.0 Å for O, 0.6 Å for Sc and 1.1 Å for Nb", "note": "The lattice lengths are the unstrained crystal's, and the bare levels the strained film's.", "hse06_gap_eV": 5.14, "r2scan_rvv10_gap_without_spin_orbit_coupling_eV": 4.0, "spin_orbit_coupling_included": true, "bare_ionisation_energy_eV": 7.78, "bare_electron_affinity_eV": 2.64}, "fit": "1 cell of ScNbO₄(010) on 1 of BeSiN₂(010), with [100] along [001], in 23.2 Å² and 96 atoms; the film is strained by −1.6% and −3.7% in the plane and +3.2% along its normal", "values": {"valence_offset_eV": -0.82, "conduction_offset_eV": -2.18, "work_of_separation_J_per_m2": 2.6, "shortest_distance_across_A": 1.64, "interface_dipole_eV": -0.77, "alignment": "staggered (type II), with the lower conduction edge in ScNbO₄ and the higher valence edge in BeSiN₂"}, "standard_errors": {"work_of_separation_J_per_m2": 0.02, "valence_offset_eV": 0.31, "conduction_offset_eV": 0.31, "interface_dipole_eV": 0.26, "shortest_distance_across_A": 0.04}, "definitions": {"valence_offset_eV": "The film's valence edge less the substrate's.", "conduction_offset_eV": "The film's conduction edge less the substrate's.", "work_of_separation_J_per_m2": "The energy to part the interface into two relaxed slabs, with the film still strained.", "shortest_distance_across_A": "The shortest distance between an atom of the substrate and one of the film.", "interface_dipole_eV": "How far joining raises the film's levels against the substrate's, from where a common vacuum level puts them.", "standard_errors": "Rough allowances for tied endings, a field in a slab, charge in r²SCAN's bands or a semimetal's gap on the k-mesh. They aren't statistical, and leave out the method's own error."}, "search": ["the learned potential PET-MAD, with D3's dispersion, relaxed 32 placings of 2 pairs of endings, and has a work of separation of 2.67 J/m² for this one", "BeSiN₂ ends, before relaxing and in one cell of its face, in BeSiN₂, BeSiN₂ at 1.5 Å, BeSiN₂ at 2.9 Å", "ScNbO₄ ends, before relaxing and in one cell of its face, in O₂, Sc at 0.4 Å, Nb at 1.2 Å, O₂ at 1.6 Å"], "other_endings": ["in the same DFT with BeSiN₂ ending in another arrangement of the same planes, which ranks 0.08 J/m² behind: valence offset −1.43 eV, conduction offset −2.80 eV, dipole −1.30 eV and work of separation 2.57 J/m², with a bare ionisation energy of 7.65 eV for BeSiN₂ and O–Si nearest across (its joined cell's furthest atom, of O, moved 0.64 Å)", "another pair of endings ties with the first, in this ranking or in the potential's alone, so its values could have come first"], "bonding": "shortest distance across 1.64 Å (O–Be, the film's atom first); contacts within 1.17 times their covalent radii and 0.7 Å of both atoms' shortest: O–Be 4.3 per nm² at 1.64 Å, O–Si 4.3 per nm² at 1.69 Å, Sc–N 4.3 per nm² at 2.27 Å, Nb–N 4.3 per nm² at 2.31 Å", "structure": {"cell_A": [[4.672, 0.0, 0.0], [0.0, 4.969, 0.0], [0.0, 0.0, 53.76]], "symbols": "N Be Si N N Si Be N N Be Si N N Si Be N N Be Si N N Si Be N N Be Si N N Si Be N N Be Si N N Si Be N N Be Si N N Si Be N O O Sc Nb O O O O Nb Sc O O O O Sc Nb O O O O Nb Sc O O O O Sc Nb O O O O Nb Sc O O O O Sc Nb O O O O Nb Sc O O", "substrate_atoms": 48, "positions_from_the_learned_potential_A": [[2.99, 2.1, 7.41], [4.55, 1.94, 7.62], [2.26, 0.67, 7.66], [0.62, 0.46, 7.48], [2.94, 4.57, 8.81], [0.01, 4.54, 8.82], [2.35, 2.93, 8.76], [0.57, 2.9, 8.86], [0.56, 0.41, 10.27], [2.33, 0.41, 10.32], [0.0, 2.06, 10.29], [2.93, 2.09, 10.3], [0.59, 2.88, 11.7], [2.34, 2.91, 11.71], [0.0, 4.56, 11.71], [2.9, 4.55, 11.73], [2.9, 2.06, 13.13], [0.0, 2.07, 13.14], [2.34, 0.42, 13.15], [0.59, 0.39, 13.16], [2.93, 4.58, 14.56], [0.0, 4.55, 14.58], [2.34, 2.89, 14.58], [0.56, 2.91, 14.6], [0.56, 0.42, 16.0], [2.34, 0.41, 16.01], [0.0, 2.06, 16.01], [2.93, 2.09, 16.03], [0.59, 2.88, 17.43], [2.34, 2.91, 17.45], [0.0, 4.56, 17.45], [2.9, 4.55, 17.47], [2.9, 2.06, 18.85], [0.0, 2.07, 18.88], [2.34, 0.42, 18.88], [0.59, 0.39, 18.89], [2.93, 4.58, 20.3], [0.0, 4.54, 20.3], [2.34, 2.89, 20.29], [0.56, 2.9, 20.31], [0.56, 0.42, 21.71], [2.34, 0.42, 21.8], [4.67, 2.06, 21.73], [2.93, 2.09, 21.72], [0.61, 2.9, 23.1], [2.32, 2.97, 23.08], [4.63, 4.57, 23.07], [2.9, 4.56, 23.28], [0.8, 1.82, 46.35], [3.03, 3.75, 46.35], [4.26, 0.3, 45.77], [1.92, 2.78, 45.22], [0.85, 4.32, 44.65], [3.0, 1.26, 44.65], [2.98, 3.73, 43.49], [0.87, 1.85, 43.49], [1.92, 0.3, 42.98], [4.26, 2.79, 42.22], [3.15, 1.09, 41.81], [0.71, 4.48, 41.81], [0.71, 2.01, 40.5], [3.14, 3.57, 40.5], [4.26, 0.3, 40.13], [1.92, 2.79, 39.31], [0.88, 4.36, 38.84], [2.97, 1.22, 38.84], [2.97, 3.7, 37.64], [0.88, 1.88, 37.64], [1.92, 0.3, 37.17], [4.26, 2.79, 36.36], [3.14, 1.08, 35.98], [0.71, 4.49, 35.98], [0.71, 2.01, 34.65], [3.14, 3.57, 34.65], [4.26, 0.3, 34.27], [1.92, 2.79, 33.45], [0.88, 4.36, 32.98], [2.97, 1.22, 32.99], [2.97, 3.7, 31.79], [0.88, 1.88, 31.79], [1.92, 0.3, 31.32], [4.26, 2.79, 30.5], [3.14, 1.08, 30.13], [0.71, 4.49, 30.12], [0.74, 1.95, 28.87], [3.15, 3.6, 28.84], [4.24, 0.31, 28.41], [1.89, 2.81, 27.69], [0.7, 4.19, 27.13], [3.13, 1.39, 27.03], [2.91, 3.96, 26.08], [1.0, 1.85, 26.1], [2.19, 0.51, 25.25], [4.51, 3.14, 25.24], [2.96, 2.05, 24.34], [0.52, 4.97, 24.55]], "relaxed_positions_A": [[2.99, 2.1, 7.41], [4.55, 1.94, 7.62], [2.26, 0.67, 7.66], [0.62, 0.46, 7.48], [2.94, 4.57, 8.81], [0.01, 4.54, 8.82], [2.35, 2.93, 8.76], [0.57, 2.9, 8.86], [0.56, 0.41, 10.27], [2.33, 0.41, 10.32], [0.0, 2.06, 10.29], [2.93, 2.09, 10.3], [0.59, 2.88, 11.7], [2.34, 2.91, 11.71], [0.0, 4.56, 11.71], [2.9, 4.55, 11.73], [2.9, 2.06, 13.13], [0.0, 2.07, 13.14], [2.34, 0.42, 13.15], [0.59, 0.39, 13.16], [2.93, 4.58, 14.56], [0.0, 4.55, 14.58], [2.34, 2.89, 14.58], [0.56, 2.91, 14.6], [0.56, 0.42, 16.0], [2.34, 0.41, 16.01], [0.0, 2.06, 16.01], [2.93, 2.09, 16.03], [0.59, 2.88, 17.43], [2.34, 2.91, 17.45], [0.0, 4.56, 17.45], [2.9, 4.55, 17.47], [2.9, 2.06, 18.86], [0.0, 2.07, 18.88], [2.34, 0.42, 18.89], [0.59, 0.39, 18.9], [2.93, 4.57, 20.31], [0.0, 4.54, 20.31], [2.34, 2.89, 20.3], [0.56, 2.9, 20.32], [0.56, 0.42, 21.73], [2.34, 0.41, 21.81], [4.67, 2.06, 21.75], [2.93, 2.09, 21.74], [0.61, 2.89, 23.12], [2.32, 2.95, 23.1], [4.63, 4.57, 23.09], [2.91, 4.55, 23.31], [0.82, 1.86, 46.39], [3.04, 3.78, 46.39], [4.27, 0.33, 45.81], [1.93, 2.82, 45.26], [0.86, 4.35, 44.69], [3.01, 1.29, 44.69], [2.99, 3.76, 43.54], [0.88, 1.88, 43.54], [1.94, 0.34, 43.02], [4.27, 2.82, 42.26], [3.16, 1.13, 41.85], [0.72, 4.51, 41.85], [0.72, 2.04, 40.54], [3.16, 3.6, 40.54], [4.27, 0.34, 40.17], [1.94, 2.82, 39.35], [0.89, 4.39, 38.88], [2.98, 1.25, 38.88], [2.99, 3.73, 37.69], [0.89, 1.91, 37.69], [1.94, 0.34, 37.21], [4.27, 2.82, 36.4], [3.16, 1.12, 36.03], [0.72, 4.52, 36.02], [0.72, 2.04, 34.69], [3.16, 3.6, 34.69], [4.27, 0.34, 34.31], [1.94, 2.82, 33.5], [0.89, 4.39, 33.03], [2.98, 1.25, 33.03], [2.99, 3.73, 31.83], [0.89, 1.91, 31.83], [1.94, 0.34, 31.36], [4.27, 2.82, 30.54], [3.16, 1.12, 30.17], [0.72, 4.52, 30.17], [0.75, 1.98, 28.91], [3.16, 3.63, 28.88], [4.26, 0.34, 28.44], [1.91, 2.83, 27.72], [0.72, 4.23, 27.16], [3.14, 1.41, 27.07], [2.92, 3.98, 26.12], [1.0, 1.88, 26.13], [2.18, 0.51, 25.29], [4.5, 3.14, 25.24], [2.96, 2.04, 24.37], [0.51, 4.98, 24.58]], "largest_force_eV_per_A": 0.044}, "notes_on_the_results": {"warnings": ["In the slab of ScNbO₄, the elements' potentials have shifted from the bulk's by amounts that differ by 0.33 eV, and their mean places its edges."]}, "run_times": ["structure search with the learned potential PET-MAD and D3 (96 atoms): 281 s on 16 vCPUs (AMD EPYC).", "r²SCAN+rVV10 potentials and edges of a bulk crystal in our DFT code, 2 runs (12 to 16 atoms): 5 to 6 s each on 16 vCPUs (AMD EPYC).", "HSE06 band edges of a bulk crystal in our DFT code, 2 runs (12 to 16 atoms): 7 s each on 16 vCPUs (AMD EPYC).", "r²SCAN+rVV10 relaxation of a slab in our DFT code, 5 runs (48 to 96 atoms): 44 to 304 s each on 16 vCPUs (AMD EPYC).", "r²SCAN+rVV10 single point of a slab in our DFT code, 5 runs (48 to 96 atoms): 22 to 191 s each on 16 vCPUs (AMD EPYC, Intel Xeon)."]}